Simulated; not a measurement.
{"property": "nucleation of a metal on a surface: a small cluster, flat against heaped", "metal": "Zn", "atoms": 6, "substrate": "hydroxylated α-Al₂O₃(0001), with 15.3 bridging OH per nm²", "series": ["Zn clusters on hydroxylated α-Al₂O₃(0001), with 15.3 bridging OH per nm², by the number of atoms", "Clusters of 6 atoms on hydroxylated α-Al₂O₃(0001), with 15.3 bridging OH per nm², by the metal", "Clusters of 6 Zn atoms, by the substrate"], "slab": "The slab was cut from the bulk crystal, with 4 Al–O₃–Al layers, of which the lowest is held. Each outer Al was replaced by three H. Its back is bare and relaxed. Its cell has 154 atoms.", "method": "Plane-wave PAW DFT, with a dipole correction, a 2×2 k-mesh and 0.03 eV of Gaussian smearing, from which the energies are extrapolated to none. r²SCAN+rVV10 (cutoff 570 eV) chose the structures. PBEsol (510 eV) and rev-vdW-DF2 (510 eV) relaxed those again wherever they give a value, with no wider search. All are on r²SCAN+rVV10's lattice. HSE06+D3(BJ) (510 eV) gives single points on r²SCAN+rVV10's structures. In the DFT code each final energy had a search for lower electronic states with collinear spins, which doesn't try every magnetic order. There is no spin–orbit, zero-point or thermal term, and no vibrations were calculated. The free atom is in each method's lowest state, which needn't be the real atom's.", "search": "The learned potentials PET-MAD-S v1.6.0 and PET-OMat-S v1.0.0 (with D3) and a third one relaxed 550 random, grown and altered starts, and any that split or came within 4.3 Å of its periodic image was dropped. r²SCAN+rVV10 at 450 eV on a 1×1 k-mesh shifted off Γ began to relax 22 of their low structures, and went on with 8, of which 4 had the full settings. A potential also chose some of the relaxations' steps, but every structure here ends on DFT's own forces (at most 0.06 eV/Å, or 0.08 in the other relaxed methods).", "definitions": "A cluster is heaped if an atom sits on top of others, or stands over 1.2 Å above one and clearly further from the slab, so an upright one counts. Any other is called flat, and can be tilted, puckered or even three-dimensional. Either may be a saddle. One under which a bond of the slab has parted counts apart, as reacted. Reactions, alloying and defects weren't searched for. But for their difference, the energies are of the lower of flat and heaped, and a positive binding is a gain.", "known_errors": "This method missed our own marks against measurements. In r²SCAN+rVV10, dimers' binding on metals had a median error of 47% (0.09 eV; always guessing the measured median gives 34%), too strong in 6 of 14, with the right sign in 10 of 11 changes over 0.1 eV. Lone atoms' binding, nearly all on metals, had a median error of 26% (0.53 eV; always guessing the measured median gives 15%), too strong in 21 of 26, with the right sign in 48 of 62 changes over 0.1 eV. Whether the flat cluster of six is the lower gave the observed wetting in 50 of 59 pairs, and wrongly said 'wets' in 9 and 'does not wet' in 0, while guessing that metals alone are wetted gets 50. No nitride, silica or passivated face was among these. A search of twice the effort from another seed, on 25 random pairs of this sort, ended over 0.1 eV lower for 8 of 129 structures and as much higher for 1 (by at most 1.2 eV, or 11% of that one's binding against free atoms). It found 6 forms that the first hadn't, and missed 3. With a denser mesh (and a metal one layer thicker) or a wider sheet, the binding per atom of 12 clusters of four against free atoms moved by at most 0.09 eV (2%). Heaped less flat moved by at most 0.11 eV (10% of its mean size), but for one case whose new search missed the lowest heap, by 2.0 eV.", "note": "Its flat form's atoms differ in height by 0.8 Å, so that form isn't a level layer.", "energies_eV": {"heaped less flat, for the whole cluster (positive if flat is lower)": {"r²SCAN+rVV10": -0.18, "PBEsol": -0.3, "rev-vdW-DF2": -0.1, "HSE06+D3(BJ)": -0.16}, "binding per atom, against lone adatoms": {"r²SCAN+rVV10": 0.35, "PBEsol": 0.41, "rev-vdW-DF2": 0.15, "HSE06+D3(BJ)": 0.13}, "binding of the last atom, against a lone adatom": {"r²SCAN+rVV10": 0.45, "PBEsol": 0.5, "rev-vdW-DF2": 0.14}, "energy per atom over the bulk metal": {"r²SCAN+rVV10": 1.07, "PBEsol": 1.04, "rev-vdW-DF2": 0.78}, "binding per atom, against free atoms": {"r²SCAN+rVV10": 0.62, "PBEsol": 0.55, "rev-vdW-DF2": 0.32, "HSE06+D3(BJ)": 0.49}, "binding against two clusters, of 4 and 2 atoms": {"r²SCAN+rVV10": 0.78, "PBEsol": 0.79, "HSE06+D3(BJ)": 0.28}, "binding against two clusters, of 3 and 3 atoms": {"r²SCAN+rVV10": 1.14, "PBEsol": 1.24, "rev-vdW-DF2": 0.55}}, "agreement_on_the_sign": {"heaped less flat, for the whole cluster (positive if flat is lower)": "all 4 methods agree", "binding per atom, against lone adatoms": "all 4 methods agree"}, "structures_in_r²SCAN+rVV10": {"surface_cell_ang": [[12.58, 0.0], [-6.29, 10.89]], "flat": {"shape": "three-dimensional", "raised_atoms": 0, "distances_between_neighbours_ang": [2.5, 2.52, 2.52, 2.53, 2.54, 2.55, 2.76, 2.88, 2.9], "each_atom's_nearest_in_the_slab_ang": ["H 2.35", "O 2.28, H 2.61", "H 2.52", "O 2.44, H 2.72", "H 2.55, H 2.65", "O 2.22, H 2.55"], "heights_over_the_clean_slab's_highest_atom_but_H_ang": [3.03, 2.28, 2.96, 2.44, 3.04, 2.23], "largest_move_of_a_slab_atom_but_H_ang": 0.06, "bader_charge_e": 0.13, "atoms'_Hirshfeld_moments_muB": [0.0, 0.0, 0.0, 0.0, 0.0, 0.0], "moment_of_the_cell_muB": 0.0, "highest_filled_and_lowest_empty_level_on_the_mesh_from_the_vacuum_eV": [-4.43, -3.05], "binding_within_the_cluster_lifted_off_and_frozen_eV": 1.7, "binding_of_that_frozen_cluster_to_the_slab_eV": 1.84, "distance_to_its_periodic_image_ang": 8.1, "atoms_from_its_middle_ang": ["Zn -0.57 -1.50 0.36", "Zn -2.76 -0.55 -0.38", "Zn -1.07 1.22 0.29", "Zn 1.83 -2.12 -0.22", "Zn 1.67 0.35 0.38", "Zn 0.90 2.60 -0.43"], "nearest_slab_atoms_ang": ["O 0.99 2.77 -2.64", "O -2.61 -0.35 -2.65", "H -0.52 -2.36 -1.82", "O 1.87 -1.90 -2.65", "H -1.50 2.56 -1.80", "H 1.75 3.39 -2.70", "H 0.52 -0.18 -1.84", "H -1.86 0.28 -2.69", "H 3.06 0.89 -1.81", "H 2.63 -1.28 -2.68", "H -5.09 -0.51 -1.79", "H -3.98 1.47 -1.79", "H -0.47 4.57 -1.79", "H -3.01 -3.25 -1.82", "H 3.94 -3.69 -1.80", "H 1.44 -4.80 -1.82", "O -0.69 -2.35 -2.77", "O -1.60 2.33 -2.73", "O -5.19 -0.78 -2.71", "O 2.90 0.75 -2.75"]}, "heaped": {"shape": "three-dimensional", "raised_atoms": 3, "distances_between_neighbours_ang": [2.44, 2.52, 2.53, 2.53, 2.54, 2.56, 2.6, 2.67, 2.69, 2.84], "each_atom's_nearest_in_the_slab_ang": ["H 4.41", "H 2.86, H 3.15", "O 2.09", "H 2.82", "O 2.23, H 2.56", "H 2.46"], "heights_over_the_clean_slab's_highest_atom_but_H_ang": [4.57, 3.63, 2.05, 3.3, 2.22, 3.18], "largest_move_of_a_slab_atom_but_H_ang": 0.06, "bader_charge_e": 0.07, "atoms'_Hirshfeld_moments_muB": [0.0, 0.0, 0.0, 0.0, 0.0, 0.0], "moment_of_the_cell_muB": 0.0, "highest_filled_and_lowest_empty_level_on_the_mesh_from_the_vacuum_eV": [-4.64, -3.13], "binding_within_the_cluster_lifted_off_and_frozen_eV": 2.09, "binding_of_that_frozen_cluster_to_the_slab_eV": 1.63, "distance_to_its_periodic_image_ang": 8.4, "atoms_from_its_middle_ang": ["Zn 1.88 0.60 1.41", "Zn -0.12 1.63 0.47", "Zn 1.69 0.87 -1.11", "Zn 0.39 -0.99 0.14", "Zn -1.60 -2.18 -0.94", "Zn -2.24 0.07 0.02"], "nearest_slab_atoms_ang": ["O 2.04 1.19 -3.15", "O -1.57 -1.92 -3.15", "H -3.09 -0.06 -2.29", "H -0.51 1.01 -2.30", "H 2.79 1.81 -3.19", "H -0.82 -1.29 -3.20", "H 0.52 3.01 -2.28", "H -4.06 -2.04 -2.29", "H 1.55 -1.71 -2.33", "H 0.51 -3.73 -2.30", "H -1.97 -4.86 -2.33", "O -0.57 0.75 -3.23", "H 4.11 -0.67 -2.31", "O 1.26 -1.46 -3.21", "Al 2.40 -0.37 -4.10", "O -2.33 -4.57 -3.17"]}}, "states_in_HSE06+D3(BJ)": {"flat": {"moment_of_the_cell_muB": 0.0, "highest_filled_and_lowest_empty_level_on_the_mesh_from_the_vacuum_eV": [-4.39, -2.75]}, "heaped": {"moment_of_the_cell_muB": 0.0, "highest_filled_and_lowest_empty_level_on_the_mesh_from_the_vacuum_eV": [-4.58, -2.83]}, "clean slab": {"band_edges_from_the_vacuum_on_a_3x3_mesh_through_Gamma_eV": [-6.32, -0.63]}, "D3's_part_of_heaped_less_flat_which_can_jump_with_coordination_eV": 0.27}, "lone_adatom": {"binding_against_the_free_atom_eV": {"r²SCAN+rVV10": 0.27, "PBEsol": 0.14, "rev-vdW-DF2": 0.18, "HSE06+D3(BJ)": 0.36}, "in_r²SCAN+rVV10": {"each_atom's_nearest_in_the_slab_ang": ["O 2.44, H 2.73, H 2.77"], "heights_over_the_clean_slab's_highest_atom_but_H_ang": [2.4], "largest_move_of_a_slab_atom_but_H_ang": 0.03, "bader_charge_e": 0.02, "atoms'_Hirshfeld_moments_muB": [0.0], "moment_of_the_cell_muB": 0.0, "highest_filled_and_lowest_empty_level_on_the_mesh_from_the_vacuum_eV": [-5.23, -1.45]}}, "free_atom's_unpaired_electrons": {"r²SCAN+rVV10": 0.0, "PBEsol": 0.0, "rev-vdW-DF2": 0.0, "HSE06+D3(BJ)": 0.0}, "bulk_metal_cohesive_energy_eV": {"r²SCAN+rVV10": 1.69, "PBEsol": 1.58, "rev-vdW-DF2": 1.1}, "clean_slab_in_r²SCAN+rVV10": {"band_edges_from_the_vacuum_on_a_3x3_mesh_through_Gamma_eV": [-5.57, -0.57]}, "other_runs": "Those of the lone adatom, the clean slab and the other references are in this pair's record of two atoms, and each smaller cluster's in its own.", "run_times": ["relaxations with a learned potential, and not DFT, 5 runs (160 atoms): 1 to 32 s each on one shared H100.", "search for a cluster's structures on the learned potential PET-MAD-S v1.6.0 (160 atoms): 1,659 s on 8 vCPUs (AMD EPYC).", "search for a cluster's structures on the learned potential PET-OMat-S v1.0.0 (160 atoms): 1,543 s on 8 vCPUs (AMD EPYC).", "r²SCAN+rVV10 points of a first look at a cluster, in the DFT code, 12 runs (160 atoms): 11 to 21 s each on one H100.", "r²SCAN+rVV10 points of a first look at a cluster (first steps chosen on PET-MAD-S v1.6.0, corrected to them), in the DFT code, 5 runs (160 atoms): 21 to 31 s each on one H100.", "r²SCAN+rVV10 points of a first look at a cluster (first steps chosen on PET-OMat-S v1.0.0, corrected to them), in the DFT code, 5 runs (160 atoms): 18 to 28 s each on one H100.", "r²SCAN+rVV10 points that relax a cluster, in the DFT code, 7 runs (160 atoms): 11 to 24 s each on one H100.", "r²SCAN+rVV10 points that relax a cluster (first steps chosen on PET-MAD-S v1.6.0, corrected to them), in the DFT code (160 atoms): 31 s on one H100.", "r²SCAN+rVV10 points that relax a cluster, with the search for lower states, in the DFT code, 3 runs (160 atoms): 23 to 37 s each on one H100.", "r²SCAN+rVV10 points that relax a cluster, with the search for lower states (first steps chosen on PET-MAD-S v1.6.0, corrected to them), in the DFT code (160 atoms): 42 s on one H100.", "PBEsol points that relax a cluster, with the search for lower states, in the DFT code (160 atoms): 22 s on one H100.", "rev-vdW-DF2 points that relax a cluster, with the search for lower states, in the DFT code (160 atoms): 34 s on one H100.", "HSE06+D3(BJ) single point of a cluster on its slab, with the search for lower states, in the DFT code, 2 runs (160 atoms): 49 to 52 s each on one H100.", "r²SCAN+rVV10 single points of a cluster lifted off its slab, with the search for lower states, in the DFT code, 2 runs (6 atoms): 10 to 11 s each on one H100.", "PBEsol points that relax a cluster, with the search for lower states (first steps chosen on PET-MAD-S v1.6.0, corrected to them), in the DFT code (160 atoms): 27 s on one H100.", "rev-vdW-DF2 points that relax a cluster, with the search for lower states (first steps chosen on PET-MAD-S v1.6.0, corrected to them), in the DFT code (160 atoms): 31 s on one H100."]}